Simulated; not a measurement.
{"formula": "V5S6", "space_group": "P-31c", "property": "a calculation that gave no result", "of": {"calculation": "magnetocrystalline anisotropy", "settings": {"functional": "r2SCAN", "self-consistent": false}}, "method": {"name": "magnetocrystalline anisotropy, for the crystal as relaxed in r²SCAN", "program": "dft"}, "notes": ["The remaining notes are on the crystal's structure and ground state.", "A non-collinear magnetic order, of which none was calculated, may be lower.", "Without a U, r²SCAN can turn an insulating sulfide or selenide with moments into a metal, as r²SCAN did GaV₄S₈ in our tests, though most such metals had no gap in HSE06 either.", "r²SCAN can give a metal moments that are too large, or that the real one lacks, and can choose the wrong order.", "r²SCAN's large moments on V made several metals' volumes over 5% too large in our tests."], "caution": "The crystal's structure or ground state is in some doubt; see the notes after the results.", "structure": {"cell": {"a": 5.998, "c": 11.537}, "sites": [["V", "2a", 0, 0, 0.25], ["V", "2b", 0, 0, 0], ["V", "2c", "1/3", "2/3", 0.25], ["V", "4f", "1/3", "2/3", 0.5058], ["S", "12i", 0.0041, 0.336, 0.124]], "relaxed_in": "r²SCAN", "starting_structure": "a guess, made by putting other elements into another crystal's structure, and relaxing or resizing it with learned potentials"}, "ground_state": {"method": "r²SCAN", "program": "dft", "energy_above_hull_meV_per_atom": 0, "magnetic_order": "ferrimagnetic", "kind_of_order_is_decided_in_this_method": false}, "notes_on_the_results": {"notes": ["The anisotropy is not settled, since the spins' response to spin–orbit coupling comes out unstable. An unstable response may be the method's fault, or the calculated collinear order may be no minimum.", "The remaining notes are on the crystal's structure and ground state.", "The magnetic order is undecided, since the lowest states are too close to rank with confidence.", "In its magnetic order, a distortion shifts atoms by up to 0.01 Å, which is averaged out in the structure that is given."]}, "run_times": {"this_calculation": ["r²SCAN single point with force-theorem magnetic anisotropy, stopped by an error, 3 runs (22 atoms, 196 k-points, spin-polarised): 2.3 to 4.2 min each on 16 vCPUs (AMD EPYC), summing to 9.1 min."]}}